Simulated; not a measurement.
{"property": "nucleation of a metal on a surface: a small cluster, flat against heaped", "metal": "Re", "atoms": 2, "substrate": "monolayer MoS₂", "series": ["Re clusters on monolayer MoS₂, by the number of atoms", "Clusters of 2 atoms on monolayer MoS₂, by the metal", "Clusters of 2 Re atoms, by the substrate"], "slab": "It's one free-standing layer. Its cell has 48 atoms.", "method": "Plane-wave PAW DFT, with a dipole correction, a 2×2 k-mesh and 0.03 eV of Gaussian smearing, from which the energies are extrapolated to none. r²SCAN+rVV10 (cutoff 450 eV) chose the structures. PBEsol (420 eV) and rev-vdW-DF2 (420 eV) relaxed those again wherever they give a value, with no wider search. Each of these has its own lattice constant. HSE06+D3(BJ) (420 eV) gives single points on r²SCAN+rVV10's structures. In the DFT code each final energy had a search for lower electronic states with collinear spins, which doesn't try every magnetic order. There is no spin–orbit, zero-point or thermal term, and no vibrations were calculated. The free atom is in each method's lowest state, which needn't be the real atom's.", "search": "The learned potentials PET-MAD-S v1.6.0 and PET-OMat-S v1.0.0 (with D3) and a third one relaxed 350 random, grown and altered starts, and any that split or came within 4.3 Å of its periodic image was dropped. r²SCAN+rVV10 at 450 eV on a 1×1 k-mesh shifted off Γ began to relax 19 of their low structures, and went on with 8, of which 6 had the full settings. A potential also chose some of the relaxations' steps, but every structure here ends on DFT's own forces (at most 0.06 eV/Å, or 0.08 in the other relaxed methods).", "definitions": "A cluster is heaped if an atom sits on top of others, or stands over 1.2 Å above one and clearly further from the slab, so an upright one counts. Any other is called flat, and can be tilted, puckered or even three-dimensional. Either may be a saddle. One under which a bond of the slab has parted counts apart, as reacted. Reactions, alloying and defects weren't searched for. But for their difference, the energies are of the lower of flat and heaped, and a positive binding is a gain.", "known_errors": "This method missed our own marks against measurements. In r²SCAN+rVV10, dimers' binding on metals had a median error of 47% (0.09 eV; always guessing the measured median gives 34%), too strong in 6 of 14, with the right sign in 10 of 11 changes over 0.1 eV. Lone atoms' binding, nearly all on metals, had a median error of 26% (0.53 eV; always guessing the measured median gives 15%), too strong in 21 of 26, with the right sign in 48 of 62 changes over 0.1 eV. Whether the flat cluster of six is the lower gave the observed wetting in 50 of 59 pairs, and wrongly said 'wets' in 9 and 'does not wet' in 0, while guessing that metals alone are wetted gets 50. No nitride, silica or passivated face was among these. A search of twice the effort from another seed, on 25 random pairs of this sort, ended over 0.1 eV lower for 8 of 129 structures and as much higher for 1 (by at most 1.2 eV, or 11% of that one's binding against free atoms). It found 6 forms that the first hadn't, and missed 3. With a denser mesh (and a metal one layer thicker) or a wider sheet, the binding per atom of 12 clusters of four against free atoms moved by at most 0.09 eV (2%). Heaped less flat moved by at most 0.11 eV (10% of its mean size), but for one case whose new search missed the lowest heap, by 2.0 eV.", "doubts": ["Some of these results are doubtful; see the notes after them."], "structures_in_r²SCAN+rVV10": {"surface_cell_ang": [[12.69, 0.0], [6.34, 10.99]], "flat": {"shape": "a line", "raised_atoms": 0, "distances_between_neighbours_ang": [2.13], "each_atom's_nearest_in_the_slab_ang": ["S 2.32", "S 2.29, S 2.29"], "heights_over_the_clean_slab's_highest_atom_but_H_ang": [2.25, 1.54], "largest_move_of_a_slab_atom_but_H_ang": 0.16, "bader_charge_e": 0.76, "atoms'_Hirshfeld_moments_muB": [1.3, -1.0], "moment_of_the_cell_muB": 0.0, "highest_filled_and_lowest_empty_level_on_the_mesh_from_the_vacuum_eV": [-4.84, -4.26], "binding_within_the_cluster_lifted_off_and_frozen_eV": 3.07, "binding_of_that_frozen_cluster_to_the_slab_eV": 2.41, "distance_to_its_periodic_image_ang": 11.0, "atoms_from_its_middle_ang": ["Re 0.00 1.00 0.35", "Re 0.00 -1.00 -0.35"], "nearest_slab_atoms_ang": ["S -1.74 -1.00 -1.85", "S 1.74 -1.00 -1.85", "S 0.00 1.74 -1.85", "S 0.00 -3.72 -1.84", "Mo 0.00 -1.87 -3.40"]}, "heaped": {"shape": "a line", "raised_atoms": 1, "distances_between_neighbours_ang": [2.18], "each_atom's_nearest_in_the_slab_ang": ["S 3.99", "S 2.31, S 2.31, S 2.31"], "heights_over_the_clean_slab's_highest_atom_but_H_ang": [3.6, 1.42], "largest_move_of_a_slab_atom_but_H_ang": 0.09, "bader_charge_e": 0.61, "atoms'_Hirshfeld_moments_muB": [2.7, -0.5], "moment_of_the_cell_muB": 2.0, "highest_filled_and_lowest_empty_level_on_the_mesh_from_the_vacuum_eV": [-4.5, -4.01], "binding_within_the_cluster_lifted_off_and_frozen_eV": 2.92, "binding_of_that_frozen_cluster_to_the_slab_eV": 3.09, "distance_to_its_periodic_image_ang": 12.7, "atoms_from_its_middle_ang": ["Re 0.00 0.00 1.09", "Re 0.00 0.00 -1.09"], "nearest_slab_atoms_ang": ["S -1.63 0.94 -2.43", "S 1.63 0.94 -2.43", "S 0.00 -1.88 -2.43", "Mo 0.00 0.00 -4.04"]}, "reacted": {"shape": "a line", "distances_between_neighbours_ang": [2.29], "each_atom's_nearest_in_the_slab_ang": ["S 2.43, Mo 2.67, Mo 2.67, S 2.67, S 2.67", "S 2.22, S 2.32, S 2.32"], "heights_over_the_clean_slab's_highest_atom_but_H_ang": [0.35, 1.28], "slab_bonds_parted": {"Mo–S": 3}, "largest_move_of_a_slab_atom_but_H_ang": 2.74, "bader_charge_e": 1.14, "atoms'_Hirshfeld_moments_muB": [1.1, 0.2], "moment_of_the_cell_muB": 2.0, "highest_filled_and_lowest_empty_level_on_the_mesh_from_the_vacuum_eV": [-5.04, -4.72], "distance_to_its_periodic_image_ang": 11.0, "atoms_from_its_middle_ang": ["Re 0.00 -1.05 -0.47", "Re 0.00 1.05 0.47"], "nearest_slab_atoms_ang": ["S -0.01 -0.63 1.92", "S -1.57 2.18 -0.81", "S 1.57 2.18 -0.82", "Mo 1.62 -1.48 -2.55", "Mo -1.62 -1.48 -2.55", "S -1.54 -3.19 -0.88", "S 1.54 -3.19 -0.88", "Mo 0.00 1.20 -2.40", "S 3.13 -0.56 -0.91", "S -3.14 -0.56 -0.91"]}}, "states_in_HSE06+D3(BJ)": {"flat": {"moment_of_the_cell_muB": 0.0, "highest_filled_and_lowest_empty_level_on_the_mesh_from_the_vacuum_eV": [-4.99, -3.98]}, "heaped": {"moment_of_the_cell_muB": 2.0, "highest_filled_and_lowest_empty_level_on_the_mesh_from_the_vacuum_eV": [-4.71, -3.81]}, "clean slab": {"band_edges_from_the_vacuum_on_a_3x3_mesh_through_Gamma_eV": [-6.38, -4.23]}}, "lone_adatom": {"binding_against_the_free_atom_eV": {"r²SCAN+rVV10": 1.69, "PBEsol": 2.49, "rev-vdW-DF2": 1.86, "HSE06+D3(BJ)": 1.57}, "in_r²SCAN+rVV10": {"each_atom's_nearest_in_the_slab_ang": ["S 2.21, S 2.21, S 2.21"], "heights_over_the_clean_slab's_highest_atom_but_H_ang": [1.24], "largest_move_of_a_slab_atom_but_H_ang": 0.08, "bader_charge_e": 0.66, "atoms'_Hirshfeld_moments_muB": [1.7], "moment_of_the_cell_muB": 3.0, "highest_filled_and_lowest_empty_level_on_the_mesh_from_the_vacuum_eV": [-5.04, -4.4]}}, "free_atom's_unpaired_electrons": {"r²SCAN+rVV10": 5.0, "PBEsol": 5.0, "rev-vdW-DF2": 5.0, "HSE06+D3(BJ)": 5.0}, "bulk_metal_cohesive_energy_eV": {"r²SCAN+rVV10": 7.96, "PBEsol": 8.79, "rev-vdW-DF2": 8.08}, "clean_slab_in_r²SCAN+rVV10": {"band_edges_from_the_vacuum_on_a_3x3_mesh_through_Gamma_eV": [-6.16, -4.39]}, "notes_on_the_results": {"doubts": ["The lone adatom is only metastable. A separate search found one that stretches or opens a bond of the surface, and is more strongly bound by 1.68 eV in PBEsol (40% of its binding), 1.81 eV in rev-vdW-DF2 (49% of its binding) and 1.70 eV in r²SCAN+rVV10 (50% of its binding).", "With 2 Re, a flat structure that was about 0.7 eV lower on the rough settings didn't keep that form as it was relaxed further. So the flat one that is left lies high, and the energies that would rest on it are left out.", "With 2 Re a reacted structure lies lower in r²SCAN+rVV10, so the intact ones that the energies use are only metastable."]}, "run_times": ["relaxations with a learned potential, and not DFT, 6 runs (49 to 50 atoms): 1 to 7 s each on one shared H100.", "search for a cluster's structures on the learned potential PET-MAD-S v1.6.0, 2 runs (49 to 50 atoms): 81 to 128 s each on 8 vCPUs (Intel Xeon).", "search for a cluster's structures on the learned potential PET-OMat-S v1.0.0, 2 runs (49 to 50 atoms): 58 to 152 s each on 8 vCPUs (Intel Xeon).", "r²SCAN+rVV10 points of a first look at a cluster, in the DFT code, 8 runs (49 to 50 atoms): 204 to 534 s each on 8 vCPUs (AMD EPYC 9755, Intel Xeon).", "r²SCAN+rVV10 points of a first look at a cluster (first steps chosen on PET-MAD-S v1.6.0, corrected to them), in the DFT code, 9 runs (49 to 50 atoms): 79 to 429 s each on 8 vCPUs (AMD EPYC, AMD EPYC 9755, Intel Xeon).", "r²SCAN+rVV10 points of a first look at a cluster (first steps chosen on PET-OMat-S v1.0.0, corrected to them), in the DFT code, 8 runs (49 to 50 atoms): 128 to 404 s each on 8 vCPUs (AMD EPYC, AMD EPYC 9755, Intel Xeon).", "r²SCAN+rVV10 points that relax a cluster (first steps chosen on PET-MAD-S v1.6.0, corrected to them), in the DFT code, 5 runs (49 to 50 atoms): 91 to 1,676 s each on 8 vCPUs (AMD EPYC 9755, Intel Xeon).", "r²SCAN+rVV10 points that relax a cluster (first steps chosen on PET-OMat-S v1.0.0, corrected to them), in the DFT code, 3 runs (49 to 50 atoms): 51 to 105 s each on 8 vCPUs (AMD EPYC, AMD EPYC 9755).", "r²SCAN+rVV10 points that relax a cluster, in the DFT code, 2 runs (50 atoms): 111 to 179 s each on 8 vCPUs (AMD EPYC 9755, Intel Xeon).", "r²SCAN+rVV10 points that relax a cluster, with the search for lower states (first steps chosen on PET-OMat-S v1.0.0, corrected to them), in the DFT code, 2 runs (50 atoms): 343 to 1,106 s each on 16 vCPUs (Intel Xeon).", "r²SCAN+rVV10 points that relax a cluster, with the search for lower states, in the DFT code, 3 runs (50 atoms): 213 to 844 s each on 16 vCPUs (AMD EPYC, Intel Xeon, Intel Xeon 6975P-C).", "r²SCAN+rVV10 points that relax a cluster, with the search for lower states (first steps chosen on PET-MAD-S v1.6.0, corrected to them), in the DFT code, 3 runs (49 to 50 atoms): 223 to 381 s each on 16 vCPUs (AMD EPYC, Intel Xeon).", "PBEsol points that relax a cluster, with the search for lower states (first steps chosen on PET-MAD-S v1.6.0, corrected to them), in the DFT code, 3 runs (49 to 50 atoms): 90 to 251 s each on 16 vCPUs (AMD EPYC, Intel Xeon).", "rev-vdW-DF2 points that relax a cluster, with the search for lower states (first steps chosen on PET-MAD-S v1.6.0, corrected to them), in the DFT code, 3 runs (49 to 50 atoms): 154 to 282 s each on 16 vCPUs (AMD EPYC, Intel Xeon).", "HSE06+D3(BJ) single point of a cluster on its slab, with the search for lower states, in the DFT code, 3 runs (49 to 50 atoms): 943 to 1,464 s each on 32 vCPUs (Intel Xeon).", "r²SCAN+rVV10 single points of a cluster lifted off its slab, with the search for lower states, in the DFT code, 2 runs (2 atoms): 94 to 210 s each on 8 vCPUs (AMD EPYC, Intel Xeon).", "r²SCAN+rVV10 scan of a sheet's lattice constant in the DFT code (3 atoms): 13 s on 8 vCPUs (AMD EPYC).", "r²SCAN+rVV10 relaxation of a clean slab (48 atoms): 125 s on 16 vCPUs (AMD EPYC).", "test of whether clusters break a slab's bonds, on the learned potential PET-MAD-S v1.6.0 (52 atoms): 84 s on 4 vCPUs (AMD EPYC).", "test of whether clusters break a slab's bonds, on the learned potential PET-OMat-S v1.0.0 (52 atoms): 58 s on 4 vCPUs (AMD EPYC).", "PBEsol scan of a sheet's lattice constant in the DFT code (3 atoms): 12 s on 8 vCPUs (AMD EPYC).", "PBEsol relaxation of a clean slab, 2 runs (48 atoms): 7 to 36 s each on 16 vCPUs (AMD EPYC).", "rev-vdW-DF2 scan of a sheet's lattice constant in the DFT code (3 atoms): 16 s on 8 vCPUs (AMD EPYC).", "rev-vdW-DF2 relaxation of a clean slab, 2 runs (48 atoms): 13 to 48 s each on 16 vCPUs (AMD EPYC).", "r²SCAN+rVV10 single point of a clean slab, with the search for lower states, in the DFT code (48 atoms): 108 s on 16 vCPUs (AMD EPYC).", "r²SCAN+rVV10 states of a free atom in the DFT code (1 atoms): 34 s on 8 vCPUs (AMD EPYC).", "r²SCAN+rVV10 relaxation of a bulk metal in the DFT code (2 atoms): 15 s on 8 vCPUs (AMD EPYC).", "r²SCAN+rVV10 single point of a clean slab, for its band edges, in the DFT code (48 atoms): 11 s on one H200.", "PBEsol single point of a clean slab, with the search for lower states, in the DFT code (48 atoms): 35 s on 16 vCPUs (AMD EPYC).", "PBEsol states of a free atom in the DFT code (1 atoms): 11 s on 8 vCPUs (AMD EPYC).", "PBEsol relaxation of a bulk metal in the DFT code (2 atoms): 9 s on 8 vCPUs (AMD EPYC).", "rev-vdW-DF2 single point of a clean slab, with the search for lower states, in the DFT code (48 atoms): 43 s on 16 vCPUs (AMD EPYC).", "rev-vdW-DF2 states of a free atom in the DFT code (1 atoms): 17 s on 8 vCPUs (AMD EPYC).", "rev-vdW-DF2 relaxation of a bulk metal in the DFT code (2 atoms): 11 s on 8 vCPUs (AMD EPYC).", "HSE06+D3(BJ) single point of a clean slab, with the search for lower states, in the DFT code (48 atoms): 298 s on 32 vCPUs (AMD EPYC).", "HSE06+D3(BJ) states of a free atom in the DFT code (1 atoms): 40 s on 8 vCPUs (AMD EPYC 9755).", "HSE06+D3(BJ) single point of a clean slab, for its band edges, in the DFT code (48 atoms): 9 s on one H200."]}